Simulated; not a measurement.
{"series": "Reactions of Sc(MeCp)3 in the gas: exchange at Sc–MeCp", "what_changes": "the other molecule", "about": "These values are gathered from the members' own records, and the series may have further members that aren't given here. A pair of members is compared in the methods that have both. The methods disagree on it if two put it in opposite orders, each by more than any stated margin, and it's otherwise too close to tell if one is within that margin. Signs are counted likewise. A percentage is null where the mean size is within the margin. Agreement between methods doesn't show that they're right.", "quantities": [{"quantity": "the reaction's enthalpy at 298 K, in kJ/mol", "methods_and_checks": ["Single points in def2-TZVPD in PySCF, on ωB97X-D3(BJ) structures (or in a few cases ωB97X-V's) that the learned potential OrbMol-v2 proposed, with harmonic thermal terms. Each is one reaction of free molecules in the gas, which was listed by rule, and the pair may react faster in another way. Against measurements on small molecules, ωB97M-V missed three of our five marks. Its reaction enthalpies are off by 7 kJ/mol on average (8%) in 27 cases with no transition metal, which passed, and by 20 (24%) in 14 with one, which missed. Its 16 rates of abstraction are off threefold on average, which passed. Its 12 other rates are off twentyfold, and their changes between like cases by 106%, which missed. The worst are its only two of transition metals: Ti(NMe2)4 with NH3 is ten million times too slow, for no known reason, and Fe(CO)4 with H2, which changes spin, 20,000 times too fast. Its 20 activation energies are off by 7 kJ/mol (42%), which missed. In that order CCSD(T), which lacks that Ti case, is off by 6%, 16%, elevenfold, eightfold and 21%. Four more cases have no calculated rate. Nearly all the rates are of silanes and germanes, and none is of Mo, W, Ru, Rh or Ir, nor of an exchange between centres, a silylation, an addition to an oxo or a transfer of O."], "members": [{"member": "Sc(MeCp)3 + Al(CH3)3 → Sc(MeCp)2(CH3) + Al(MeCp)(CH3)2 (MeCp is methylcyclopentadienyl, C6H7)", "note": "Its own record has doubts.", "ωB97M-V": 47.7, "PW6B95-D3(BJ)": 56.0, "PBE0-D3(BJ)": 46.9, "r²SCAN-D4": 48.2}, {"member": "Sc(MeCp)3 + AlCl3 → Sc(MeCp)2Cl + Al(MeCp)Cl2 (MeCp is methylcyclopentadienyl, C6H7)", "note": "Its own record has doubts.", "ωB97M-V": -56.7, "PW6B95-D3(BJ)": -53.3, "PBE0-D3(BJ)": -63.8, "r²SCAN-D4": -57.9}, {"member": "Sc(MeCp)3 + AlH3 → ScH(MeCp)2 + AlH2(MeCp) (MeCp is methylcyclopentadienyl, C6H7)", "note": "Its own record has doubts.", "ωB97M-V": 21.0, "PW6B95-D3(BJ)": 30.2, "PBE0-D3(BJ)": 17.8, "r²SCAN-D4": 21.2}, {"member": "Sc(MeCp)3 + CH3OH → Sc(CH3O)(MeCp)2 + MeCpH (MeCp is methylcyclopentadienyl, C6H7)", "note": "Its own record has doubts.", "ωB97M-V": -48.5, "PW6B95-D3(BJ)": -33.6, "PBE0-D3(BJ)": -46.6, "r²SCAN-D4": -55.2}, {"member": "Sc(MeCp)3 + HCOOH → Sc(HCOO)(MeCp)2 + MeCpH (MeCp is methylcyclopentadienyl, C6H7)", "note": "Its own record has doubts.", "ωB97M-V": -136.8, "PW6B95-D3(BJ)": -121.1, "PBE0-D3(BJ)": -128.6, "r²SCAN-D4": -141.3}, {"member": "Sc(MeCp)3 + HCl → Sc(MeCp)2Cl + MeCpH (MeCp is methylcyclopentadienyl, C6H7)", "note": "Its own record has doubts.", "ωB97M-V": -104.3, "PW6B95-D3(BJ)": -91.0, "PBE0-D3(BJ)": -106.2, "r²SCAN-D4": -106.7}, {"member": "Sc(MeCp)3 + HI → Sc(MeCp)2I + MeCpH (MeCp is methylcyclopentadienyl, C6H7)", "ωB97M-V": -100.8, "PW6B95-D3(BJ)": -90.8, "PBE0-D3(BJ)": -108.8, "r²SCAN-D4": -100.6}, {"member": "Sc(MeCp)3 + N2H4 → Sc(NH2NH)(MeCp)2 + MeCpH (MeCp is methylcyclopentadienyl, C6H7)", "ωB97M-V": -21.1, "PW6B95-D3(BJ)": -8.1, "PBE0-D3(BJ)": -19.1, "r²SCAN-D4": -28.9}, {"member": "Sc(MeCp)3 + SiH4 → Sc(MeCp)2(SiH3) + MeCpH (MeCp is methylcyclopentadienyl, C6H7)", "ωB97M-V": 94.7, "PW6B95-D3(BJ)": 105.5, "PBE0-D3(BJ)": 80.1, "r²SCAN-D4": 95.0}], "agreement": {"margin": 4.0, "all methods": {"on_each_member's_sign": {"agree": 9, "disagree": 0}, "on_each_pair's_order": {"agree": 34, "disagree": 0, "too_close_to_tell": 2}}, "PW6B95-D3(BJ) against ωB97M-V": {"on_each_member's_sign": {"agree": 9, "disagree": 0}, "on_each_pair's_order": {"agree": 35, "disagree": 0, "too_close_to_tell": 1}, "mean_difference": 11.0, "mean_absolute_difference_as_percent_of_the_mean_size": 15.6, "mean_absolute_difference_in_changes_between_members_as_percent_of_their_mean_size": 4.8}, "PBE0-D3(BJ) against ωB97M-V": {"on_each_member's_sign": {"agree": 9, "disagree": 0}, "on_each_pair's_order": {"agree": 35, "disagree": 0, "too_close_to_tell": 1}, "mean_difference": -2.61, "mean_absolute_difference_as_percent_of_the_mean_size": 7.6, "mean_absolute_difference_in_changes_between_members_as_percent_of_their_mean_size": 8.5}, "r²SCAN-D4 against ωB97M-V": {"on_each_member's_sign": {"agree": 9, "disagree": 0}, "on_each_pair's_order": {"agree": 34, "disagree": 0, "too_close_to_tell": 2}, "mean_difference": -2.38, "mean_absolute_difference_as_percent_of_the_mean_size": 3.8, "mean_absolute_difference_in_changes_between_members_as_percent_of_their_mean_size": 4.0}}}, {"quantity": "the enthalpy of the fastest path's highest saddle over the free reactants at 298 K, in kJ/mol", "methods_and_checks": ["Single points in def2-TZVPD in PySCF, on ωB97X-D3(BJ) structures (or in a few cases ωB97X-V's) that the learned potential OrbMol-v2 proposed, with harmonic thermal terms. Each is one reaction of free molecules in the gas, which was listed by rule, and the pair may react faster in another way. Against measurements on small molecules, ωB97M-V missed three of our five marks. Its reaction enthalpies are off by 7 kJ/mol on average (8%) in 27 cases with no transition metal, which passed, and by 20 (24%) in 14 with one, which missed. Its 16 rates of abstraction are off threefold on average, which passed. Its 12 other rates are off twentyfold, and their changes between like cases by 106%, which missed. The worst are its only two of transition metals: Ti(NMe2)4 with NH3 is ten million times too slow, for no known reason, and Fe(CO)4 with H2, which changes spin, 20,000 times too fast. Its 20 activation energies are off by 7 kJ/mol (42%), which missed. In that order CCSD(T), which lacks that Ti case, is off by 6%, 16%, elevenfold, eightfold and 21%. Four more cases have no calculated rate. Nearly all the rates are of silanes and germanes, and none is of Mo, W, Ru, Rh or Ir, nor of an exchange between centres, a silylation, an addition to an oxo or a transfer of O."], "members": [{"member": "Sc(MeCp)3 + Al(CH3)3 → Sc(MeCp)2(CH3) + Al(MeCp)(CH3)2 (MeCp is methylcyclopentadienyl, C6H7)", "note": "Its own record has doubts.", "ωB97M-V": -2.7, "PW6B95-D3(BJ)": -10.6, "PBE0-D3(BJ)": 0.7, "r²SCAN-D4": 0.0}, {"member": "Sc(MeCp)3 + AlCl3 → Sc(MeCp)2Cl + Al(MeCp)Cl2 (MeCp is methylcyclopentadienyl, C6H7)", "note": "Its own record has doubts.", "ωB97M-V": -83.7, "PW6B95-D3(BJ)": -77.1, "PBE0-D3(BJ)": -97.6, "r²SCAN-D4": -91.7}, {"member": "Sc(MeCp)3 + CH3OH → Sc(CH3O)(MeCp)2 + MeCpH (MeCp is methylcyclopentadienyl, C6H7)", "note": "Its own record has doubts.", "ωB97M-V": -31.5, "PW6B95-D3(BJ)": -19.5, "PBE0-D3(BJ)": -36.4, "r²SCAN-D4": -48.7}, {"member": "Sc(MeCp)3 + HCOOH → Sc(HCOO)(MeCp)2 + MeCpH (MeCp is methylcyclopentadienyl, C6H7)", "note": "Its own record has doubts.", "ωB97M-V": -47.8, "PW6B95-D3(BJ)": -37.6, "PBE0-D3(BJ)": -54.9, "r²SCAN-D4": -68.7}, {"member": "Sc(MeCp)3 + HI → Sc(MeCp)2I + MeCpH (MeCp is methylcyclopentadienyl, C6H7)", "ωB97M-V": 10.2, "PW6B95-D3(BJ)": 2.2, "PBE0-D3(BJ)": -10.3, "r²SCAN-D4": -9.9}, {"member": "Sc(MeCp)3 + N2H4 → Sc(NH2NH)(MeCp)2 + MeCpH (MeCp is methylcyclopentadienyl, C6H7)", "ωB97M-V": 21.2, "PW6B95-D3(BJ)": 24.2, "PBE0-D3(BJ)": 7.9, "r²SCAN-D4": -7.4}, {"member": "Sc(MeCp)3 + SiH4 → Sc(MeCp)2(SiH3) + MeCpH (MeCp is methylcyclopentadienyl, C6H7)", "ωB97M-V": 105.9, "PW6B95-D3(BJ)": 91.5, "PBE0-D3(BJ)": 68.2, "r²SCAN-D4": 68.8}], "agreement": {"margin": 4.0, "all methods": {"on_each_member's_sign": {"agree": 4, "disagree": 2, "too_close_to_tell": 1}, "on_each_pair's_order": {"agree": 18, "disagree": 2, "too_close_to_tell": 1}}, "PW6B95-D3(BJ) against ωB97M-V": {"on_each_member's_sign": {"agree": 5, "disagree": 0, "too_close_to_tell": 2}, "on_each_pair's_order": {"agree": 21, "disagree": 0}, "mean_difference": 0.214, "mean_absolute_difference_as_percent_of_the_mean_size": 20.5, "mean_absolute_difference_in_changes_between_members_as_percent_of_their_mean_size": 17.4}, "PBE0-D3(BJ) against ωB97M-V": {"on_each_member's_sign": {"agree": 5, "disagree": 1, "too_close_to_tell": 1}, "on_each_pair's_order": {"agree": 20, "disagree": 1}, "mean_difference": -13.4, "mean_absolute_difference_as_percent_of_the_mean_size": 33.3, "mean_absolute_difference_in_changes_between_members_as_percent_of_their_mean_size": 21.5}, "r²SCAN-D4 against ωB97M-V": {"on_each_member's_sign": {"agree": 4, "disagree": 2, "too_close_to_tell": 1}, "on_each_pair's_order": {"agree": 18, "disagree": 2, "too_close_to_tell": 1}, "mean_difference": -18.5, "mean_absolute_difference_as_percent_of_the_mean_size": 44.4, "mean_absolute_difference_in_changes_between_members_as_percent_of_their_mean_size": 22.0}}}]}